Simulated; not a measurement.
{"series": "The ideal strength of D0a crystals in tension along [0 0 1]", "what_changes": "the crystal", "about": "These values are gathered from the members' own records, and the series may have further members that aren't given here. A pair of members is compared in the methods that have both. The methods disagree on it if two put it in opposite orders, each by more than any stated margin, and it's otherwise too close to tell if one is within that margin. Signs are counted likewise. A percentage is null where the mean size is within the margin. Agreement between methods doesn't show that they're right.", "quantities": [{"quantity": "the peak stress, in GPa", "methods_and_checks": ["The ideal strength is the first peak of the true stress against the engineering strain, along a path that keeps the cell's periodicity and the symmetry that the load leaves. It is an upper bound for a crystal with no defects, and real ones usually fail far below it. Each functional followed its own path in VASP 6.6.1 (a patched build). On the cases calculated so far, the main method missed its check against published measurements, most of them taken from abstracts or at second hand: the limit in tension should be at least the strength of the best whiskers, nanowires and sheets, and was 2.4 times that at the median of 31 axes. But it was over 10% below in 5, mostly fcc metals along [1 1 0], whose measurements are themselves doubtful. Over all, the order was right in 84% of the pairs whose measurements differ by over 30%."], "members": [{"member": "D0a Cu3Sn", "r2SCAN": 7.19, "PBEsol": 6.76, "RPBE": 4.78}, {"member": "D0a Ag3Sn", "note": "In r²SCAN the path becomes unstable at about 16.4% strain and 4.78 GPa, which is 98% of its highest stress, by a long elastic wave that runs along about (1, 0, 0) in x, y and z and moves the atoms along (0, 0, 1). Beyond that the crystal would leave this path. It may fail there, or turn into a less symmetric form that carries more, which wasn't followed.", "r2SCAN": 4.9, "PBEsol": 5.64, "RPBE": 3.85}], "agreement": {"margin": 0.2, "all methods": {"on_each_member's_sign": {"agree": 2, "disagree": 0}, "on_each_pair's_order": {"agree": 1, "disagree": 0}}, "PBEsol against r2SCAN": {"on_each_member's_sign": {"agree": 2, "disagree": 0}, "on_each_pair's_order": {"agree": 1, "disagree": 0}, "mean_difference": 0.155, "mean_absolute_difference_as_percent_of_the_mean_size": 9.7, "mean_absolute_difference_in_changes_between_members_as_percent_of_their_mean_size": 51.1}, "RPBE against r2SCAN": {"on_each_member's_sign": {"agree": 2, "disagree": 0}, "on_each_pair's_order": {"agree": 1, "disagree": 0}, "mean_difference": -1.73, "mean_absolute_difference_as_percent_of_the_mean_size": 28.6, "mean_absolute_difference_in_changes_between_members_as_percent_of_their_mean_size": 59.4}}}, {"quantity": "the strain at the peak, in per cent", "methods_and_checks": ["The ideal strength is the first peak of the true stress against the engineering strain, along a path that keeps the cell's periodicity and the symmetry that the load leaves. It is an upper bound for a crystal with no defects, and real ones usually fail far below it. Each functional followed its own path in VASP 6.6.1 (a patched build). On the cases calculated so far, the main method missed its check against published measurements, most of them taken from abstracts or at second hand: the limit in tension should be at least the strength of the best whiskers, nanowires and sheets, and was 2.4 times that at the median of 31 axes. But it was over 10% below in 5, mostly fcc metals along [1 1 0], whose measurements are themselves doubtful. Over all, the order was right in 84% of the pairs whose measurements differ by over 30%."], "members": [{"member": "D0a Cu3Sn", "r2SCAN": 16.2, "PBEsol": 15.0, "RPBE": 15.0}, {"member": "D0a Ag3Sn", "note": "In r²SCAN the path becomes unstable at about 16.4% strain and 4.78 GPa, which is 98% of its highest stress, by a long elastic wave that runs along about (1, 0, 0) in x, y and z and moves the atoms along (0, 0, 1). Beyond that the crystal would leave this path. It may fail there, or turn into a less symmetric form that carries more, which wasn't followed.", "r2SCAN": 20.0, "PBEsol": 18.6, "RPBE": 22.5}], "agreement": {"margin": 2.0, "all methods": {"on_each_member's_sign": {"agree": 2, "disagree": 0}, "on_each_pair's_order": {"agree": 1, "disagree": 0}}, "PBEsol against r2SCAN": {"on_each_member's_sign": {"agree": 2, "disagree": 0}, "on_each_pair's_order": {"agree": 1, "disagree": 0}, "mean_difference": -1.3, "mean_absolute_difference_as_percent_of_the_mean_size": 7.2, "mean_absolute_difference_in_changes_between_members_as_percent_of_their_mean_size": 5.3}, "RPBE against r2SCAN": {"on_each_member's_sign": {"agree": 2, "disagree": 0}, "on_each_pair's_order": {"agree": 1, "disagree": 0}, "mean_difference": 0.65, "mean_absolute_difference_as_percent_of_the_mean_size": 10.2, "mean_absolute_difference_in_changes_between_members_as_percent_of_their_mean_size": 97.4}}}]}